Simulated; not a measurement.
{"material": "I-4 ZnGa₂Te₄(100) on P2₁3 ZrOS(100)", "family": "junctions of semiconductors and insulators", "design": {"substrate": "ZrOS", "film": "ZnGa2Te4", "fit": 1}, "method": "One abrupt interface between two stoichiometric slabs in vacuum, at 0 K, with the film strained to the substrate. Indices are on the axes of each space group's standard setting. Each crystal was relaxed beforehand in r²SCAN+rVV10 in VASP. The learned potential PET-MAD ranked its faces and endings, and with D3 chose the arrangement, and but for magnetic metals and some other magnets set the film's thinning and inner displacements and each slab's far face, which DFT holds as they are. r²SCAN+rVV10 in our DFT code (PAW, 480 eV, dipole correction) relaxed up to 6 Å on each side of the interface, and the same atoms of each slab alone, for up to three pairs of endings. The values are those of the pair with the highest work of separation less the cost of its two cuts, which is the potential's less what the bare slabs gain in DFT. Band edges are those of the unstrained bulk crystals in HSE06, plus any spin–orbit shift from r²SCAN in VASP, lined up by the atoms' potentials in each slab's middle, and followed to the interface along any field there.", "check_against_measurements": {"summary": "The valence offsets were compared with published measurements on 103 pairs, whatever face was measured, and the conduction offsets on 40, many of them derived from measured gaps. They were 0.91 and 0.93 eV off (root mean square). Half of the valence offsets were within 0.38 eV, but 19 missed by over 1 eV, and the worst by 3.9 eV. Sorted afterwards, those with a face that is said to be made neutral by a partly filled plane, or with a warning of a field, did no better than predicting no change, and those with a gap of over 6 eV were about 1.2 eV off. The work and the dipole are unchecked. About a fifth of the library was added after this comparison: most of its magnets, ordered alloys and semimetals, every crystal of over 24 atoms, and those with Pr, Nd or a noble gas.", "properties": {"valence offset": {"bar": "missed, with a mean error in a change of 0.92 eV, against a bar of 0.35 and 1.76 for predicting no change", "least_change_taken_as_resolved": "0.95 eV"}, "conduction offset": {"bar": "missed, with a mean error in a change of 0.70 eV, against a bar of 0.35 and 1.42 for predicting no change", "least_change_taken_as_resolved": "0.95 eV"}}}, "known_limit": "Our DFT code often warns that a k-mesh, which is shifted off Γ, lacks the crystal's symmetry. For 107 bulk crystals with that warning, the HSE06 gaps were within 0.1 eV of VASP's. Its effect on the slabs is untested.", "warnings": ["Nothing tests how far the two crystals would react in time, or whether this interface could be grown. Other faces, endings or oxygen contents can give very different values."], "caution": "Some of these results are doubtful; see the notes after them.", "substrate": {"formula": "ZrOS", "space_group": "P2_13", "lattice_lengths_A": [5.708, 5.708, 5.708], "face": "(100)", "cells_in_the_ending": 1, "outer_planes_before_relaxing": "S, O at 1.0 Å, Zr at 1.5 Å, Zr at 2.3 Å", "on_the_relaxed_bare_face": "each element's outermost atom lies at a depth of 0.0 Å for S, 1.0 Å for O and 1.6 Å for Zr", "hse06_gap_eV": 3.48, "r2scan_rvv10_gap_without_spin_orbit_coupling_eV": 2.82, "spin_orbit_coupling_included": true, "bare_ionisation_energy_eV": 7.33, "bare_electron_affinity_eV": 3.85}, "film": {"formula": "ZnGa2Te4", "space_group": "I-4", "lattice_lengths_A": [5.977, 5.977, 11.822], "face": "(100)", "cells_in_the_ending": 1, "outer_planes_before_relaxing": "Te₂, ZnGa₂ at 1.6 Å, Te₄ at 3.1 Å (the cut goes through a plane of Te₄, and leaves it partly filled, with Te₂)", "on_the_relaxed_bare_face": "each element's outermost atom lies at a depth of 0.0 Å for Te, 1.5 Å for Ga and 2.0 Å for Zn", "note": "The lattice lengths are the unstrained crystal's, and the bare levels the strained film's.", "hse06_gap_eV": 1.54, "r2scan_rvv10_gap_without_spin_orbit_coupling_eV": 1.39, "spin_orbit_coupling_included": true, "bare_ionisation_energy_eV": 5.66, "bare_electron_affinity_eV": 4.12}, "fit": "1 cell of ZnGa₂Te₄(100) on 2 of ZrOS(100), with [010] along [010], in 65.2 Å² and 140 atoms; the film is strained by −3.4% and −4.5% in the plane and +3.9% along its normal", "values": {"valence_offset_eV": 1.89, "conduction_offset_eV": -0.05, "work_of_separation_J_per_m2": 1.27, "shortest_distance_across_A": 2.27, "interface_dipole_eV": 0.22, "alignment": "between types I and II, as the two conduction edges are nearly level"}, "standard_errors": {}, "definitions": {"valence_offset_eV": "The film's valence edge less the substrate's.", "conduction_offset_eV": "The film's conduction edge less the substrate's.", "work_of_separation_J_per_m2": "The energy to part the interface into two relaxed slabs, with the film still strained.", "shortest_distance_across_A": "The shortest distance between an atom of the substrate and one of the film.", "interface_dipole_eV": "How far joining raises the film's levels against the substrate's, from where a common vacuum level puts them."}, "search": ["the learned potential PET-MAD, with D3's dispersion, relaxed 96 placings of 3 pairs of endings, and has a work of separation of 1.26 J/m² for this one", "ZrOS ends, before relaxing and in one cell of its face, in S, O at 1.0 Å, Zr at 1.5 Å, Zr at 2.3 Å", "ZnGa₂Te₄ ends, before relaxing and in one cell of its face, in Te₂, ZnGa₂ at 1.6 Å, Te₄ at 3.1 Å (the cut goes through a plane of Te₄, and leaves it partly filled, with Te₂)"], "other_endings": ["in the same DFT with ZrOS ending in OS, Zr at 0.5 Å, Zr at 1.4 Å, OS at 1.9 Å, which ranks 0.58 J/m² behind: valence offset +2.23 eV, conduction offset +0.29 eV, dipole +0.99 eV and work of separation 0.69 J/m², with a bare ionisation energy of 6.91 eV for ZrOS and Zn–S nearest across (its joined cell's furthest atom, of S, moved 1.61 Å; less sure, for a rearranged joined cell)", "in the same DFT with ZrOS ending in Zr, OS at 0.5 Å, OS at 1.5 Å, Zr at 2.0 Å, which ranks 0.93 J/m² behind: valence offset −0.34 eV, conduction offset −2.28 eV, dipole −0.30 eV and work of separation 0.46 J/m², with a bare ionisation energy of 5.62 eV for ZrOS and Te–S nearest across (its joined cell's furthest atom, of Ga, moved 0.74 Å)"], "bonding": "shortest distance across 2.27 Å (Ga–S, the film's atom first); contacts within 1.17 times their covalent radii and 0.7 Å of both atoms' shortest: Ga–S 1.5 per nm² at 2.27 Å, Zn–S 1.5 per nm² at 2.29 Å, Te–Zr 6.1 per nm² at 2.88–3.46 Å", "structure": {"cell_A": [[5.708, 0.0, 0.0], [0.0, 11.416, 0.0], [0.0, 0.0, 60.48]], "symbols": "S O Zr Zr O S S O Zr Zr O S S O Zr Zr O S S O Zr Zr O S S O Zr Zr O S S O Zr Zr O S S O Zr Zr O S S O Zr Zr O S S O Zr Zr O S S O Zr Zr O S S O Zr Zr O S S O Zr Zr O S S O Zr Zr O S S O Zr Zr O S Te Te Zn Ga Ga Te Te Te Te Zn Ga Ga Te Te Te Te Zn Ga Ga Te Te Te Te Zn Ga Ga Te Te Te Te Zn Ga Ga Te Te Te Te Zn Ga Ga Te Te Te Te Zn Ga Ga Te Te Te Te Zn Ga Ga Te Te", "substrate_atoms": 84, "positions_from_the_learned_potential_A": [[5.55, 0.61, 7.38], [5.3, 3.35, 8.4], [0.77, 4.81, 8.93], [4.8, 1.88, 9.56], [0.47, 0.59, 10.29], [3.23, 5.3, 9.91], [0.46, 3.36, 11.19], [3.34, 2.39, 11.03], [1.88, 1.06, 11.68], [3.88, 3.86, 12.42], [2.33, 5.16, 12.91], [5.21, 0.48, 13.02], [2.38, 2.38, 13.94], [5.17, 3.39, 14.01], [1.02, 4.69, 14.49], [4.69, 1.83, 15.3], [0.54, 0.54, 15.78], [3.33, 5.24, 15.85], [0.47, 3.33, 16.79], [3.39, 2.31, 16.86], [1.83, 1.02, 17.34], [3.88, 3.88, 18.15], [2.31, 5.17, 18.63], [5.24, 0.47, 18.7], [2.38, 2.38, 19.65], [5.17, 3.39, 19.72], [1.02, 4.69, 20.2], [4.69, 1.83, 21.01], [0.54, 0.54, 21.49], [3.33, 5.24, 21.56], [0.46, 3.34, 22.54], [3.36, 2.3, 22.56], [1.82, 1.0, 23.04], [3.78, 3.88, 23.81], [2.32, 5.23, 24.41], [5.25, 0.47, 24.31], [2.24, 2.38, 25.35], [4.94, 3.41, 25.44], [0.86, 4.61, 25.77], [4.49, 1.55, 26.51], [0.11, 0.28, 27.12], [2.96, 11.41, 27.85], [5.55, 6.32, 7.38], [5.3, 9.05, 8.4], [0.77, 10.52, 8.93], [4.8, 7.59, 9.56], [0.47, 6.3, 10.29], [3.23, 11.01, 9.91], [0.46, 9.07, 11.19], [3.34, 8.09, 11.03], [1.88, 6.76, 11.68], [3.88, 9.57, 12.42], [2.33, 10.87, 12.91], [5.21, 6.18, 13.02], [2.38, 8.09, 13.94], [5.17, 9.1, 14.01], [1.02, 10.39, 14.49], [4.69, 7.54, 15.3], [0.54, 6.25, 15.78], [3.33, 10.94, 15.85], [0.47, 9.03, 16.79], [3.39, 8.02, 16.86], [1.83, 6.73, 17.34], [3.88, 9.58, 18.15], [2.31, 10.88, 18.63], [5.24, 6.18, 18.7], [2.38, 8.09, 19.65], [5.17, 9.1, 19.72], [1.02, 10.39, 20.2], [4.69, 7.54, 21.01], [0.54, 6.25, 21.49], [3.33, 10.94, 21.56], [0.49, 9.04, 22.51], [3.39, 8.04, 22.59], [1.83, 6.75, 23.04], [3.9, 9.6, 23.86], [2.38, 10.92, 24.43], [5.21, 6.21, 24.28], [2.47, 8.12, 25.5], [5.24, 9.2, 25.42], [1.09, 10.45, 26.02], [4.87, 7.5, 26.54], [0.32, 5.99, 27.03], [0.26, 8.89, 28.35], [0.39, 8.58, 53.1], [3.11, 0.34, 53.01], [4.95, 7.74, 51.05], [4.25, 1.23, 50.97], [1.72, 10.1, 51.57], [3.04, 3.22, 49.89], [0.43, 5.77, 49.84], [0.3, 11.4, 49.66], [3.21, 8.97, 49.64], [1.73, 1.63, 48.21], [1.75, 7.35, 48.21], [4.59, 4.48, 48.19], [0.18, 8.87, 46.75], [3.28, 0.09, 46.73], [3.04, 5.8, 46.57], [0.42, 3.16, 46.55], [4.59, 7.32, 45.1], [4.58, 1.64, 45.1], [1.73, 10.18, 45.1], [3.04, 3.16, 43.65], [0.43, 5.8, 43.63], [0.18, 0.09, 43.47], [3.27, 8.87, 43.45], [1.73, 1.61, 41.99], [1.73, 7.34, 41.99], [4.58, 4.47, 42.0], [0.18, 8.87, 40.55], [3.28, 0.09, 40.52], [3.04, 5.8, 40.36], [0.42, 3.16, 40.34], [4.59, 7.32, 38.89], [4.58, 1.64, 38.89], [1.73, 10.18, 38.89], [3.04, 3.16, 37.44], [0.43, 5.8, 37.42], [0.18, 0.09, 37.26], [3.27, 8.87, 37.24], [1.73, 1.61, 35.78], [1.73, 7.34, 35.78], [4.58, 4.47, 35.79], [0.18, 8.87, 34.34], [3.28, 0.09, 34.31], [3.04, 5.8, 34.16], [0.42, 3.16, 34.13], [4.52, 7.38, 32.67], [4.63, 1.6, 32.67], [1.73, 10.17, 32.68], [2.97, 2.99, 31.25], [0.46, 5.88, 31.34], [0.2, 0.03, 31.02], [3.25, 8.91, 30.98], [1.98, 1.25, 29.47], [1.52, 7.5, 29.58], [4.54, 4.54, 29.86], [3.05, 5.86, 28.18], [0.38, 3.07, 28.4]], "relaxed_positions_A": [[5.55, 0.61, 7.38], [5.3, 3.35, 8.4], [0.77, 4.81, 8.93], [4.8, 1.88, 9.56], [0.47, 0.59, 10.29], [3.23, 5.3, 9.91], [0.46, 3.36, 11.19], [3.34, 2.39, 11.03], [1.88, 1.06, 11.68], [3.88, 3.86, 12.42], [2.33, 5.16, 12.91], [5.21, 0.48, 13.02], [2.38, 2.38, 13.94], [5.17, 3.39, 14.01], [1.02, 4.69, 14.49], [4.69, 1.83, 15.3], [0.54, 0.54, 15.78], [3.33, 5.24, 15.85], [0.47, 3.33, 16.79], [3.39, 2.31, 16.86], [1.83, 1.02, 17.34], [3.88, 3.88, 18.15], [2.31, 5.17, 18.63], [5.24, 0.47, 18.7], [2.38, 2.38, 19.65], [5.17, 3.39, 19.72], [1.02, 4.69, 20.2], [4.69, 1.83, 21.01], [0.54, 0.54, 21.49], [3.33, 5.24, 21.56], [0.46, 3.33, 22.51], [3.36, 2.31, 22.56], [1.83, 1.0, 23.06], [3.79, 3.87, 23.84], [2.31, 5.21, 24.4], [5.25, 0.48, 24.3], [2.25, 2.37, 25.35], [4.97, 3.41, 25.44], [0.86, 4.61, 25.8], [4.51, 1.54, 26.54], [0.12, 0.27, 27.13], [2.97, 11.39, 27.81], [5.55, 6.32, 7.38], [5.3, 9.05, 8.4], [0.77, 10.52, 8.93], [4.8, 7.59, 9.56], [0.47, 6.3, 10.29], [3.23, 11.01, 9.91], [0.46, 9.07, 11.19], [3.34, 8.09, 11.03], [1.88, 6.76, 11.68], [3.88, 9.57, 12.42], [2.33, 10.87, 12.91], [5.21, 6.18, 13.02], [2.38, 8.09, 13.94], [5.17, 9.1, 14.01], [1.02, 10.39, 14.49], [4.69, 7.54, 15.3], [0.54, 6.25, 15.78], [3.33, 10.94, 15.85], [0.47, 9.03, 16.79], [3.39, 8.02, 16.86], [1.83, 6.73, 17.34], [3.88, 9.58, 18.15], [2.31, 10.88, 18.63], [5.24, 6.18, 18.7], [2.38, 8.09, 19.65], [5.17, 9.1, 19.72], [1.02, 10.39, 20.2], [4.69, 7.54, 21.01], [0.54, 6.25, 21.49], [3.33, 10.94, 21.56], [0.49, 9.04, 22.5], [3.39, 8.04, 22.58], [1.84, 6.74, 23.06], [3.9, 9.59, 23.88], [2.38, 10.91, 24.42], [5.21, 6.2, 24.28], [2.46, 8.1, 25.46], [5.22, 9.19, 25.42], [1.08, 10.44, 26.02], [4.88, 7.49, 26.58], [0.32, 6.01, 27.05], [0.3, 8.9, 28.33], [0.4, 8.57, 53.12], [3.12, 0.33, 53.03], [4.96, 7.73, 51.07], [4.26, 1.22, 50.99], [1.73, 10.09, 51.58], [3.05, 3.21, 49.91], [0.44, 5.76, 49.86], [0.31, 11.39, 49.68], [3.22, 8.96, 49.65], [1.74, 1.62, 48.22], [1.76, 7.34, 48.23], [4.6, 4.47, 48.21], [0.19, 8.86, 46.77], [3.29, 0.08, 46.75], [3.05, 5.79, 46.59], [0.43, 3.15, 46.57], [4.6, 7.31, 45.12], [4.59, 1.63, 45.12], [1.74, 10.17, 45.12], [3.05, 3.15, 43.67], [0.44, 5.79, 43.65], [0.19, 0.08, 43.49], [3.28, 8.86, 43.47], [1.74, 1.6, 42.01], [1.74, 7.34, 42.01], [4.59, 4.46, 42.01], [0.19, 8.86, 40.57], [3.29, 0.08, 40.54], [3.05, 5.79, 40.38], [0.43, 3.15, 40.36], [4.6, 7.31, 38.91], [4.59, 1.63, 38.91], [1.74, 10.17, 38.91], [3.05, 3.15, 37.46], [0.44, 5.79, 37.44], [0.19, 0.08, 37.28], [3.28, 8.86, 37.26], [1.74, 1.6, 35.8], [1.74, 7.34, 35.8], [4.59, 4.46, 35.81], [0.19, 8.86, 34.36], [3.29, 0.08, 34.33], [3.05, 5.79, 34.17], [0.43, 3.15, 34.15], [4.52, 7.38, 32.71], [4.64, 1.6, 32.7], [1.75, 10.15, 32.71], [2.98, 2.97, 31.24], [0.46, 5.88, 31.36], [0.2, 0.01, 31.05], [3.26, 8.9, 30.99], [1.99, 1.2, 29.48], [1.53, 7.49, 29.6], [4.54, 4.54, 29.89], [3.06, 5.85, 28.18], [0.38, 3.07, 28.41]], "largest_force_eV_per_A": 0.032}, "notes_on_the_results": {"warnings": ["ZnGa₂Te₄'s bare levels, and so the dipole, are those of its partly filled plane, and may be far from a real surface's. So may the line-up, where the crystals hardly bond.", "The joined cell has rearranged, moving an atom of S in ZrOS by 4.7 Å, and another search could end elsewhere.", "Alone, the slab of ZrOS has rearranged, moving an atom of S by 3.5 Å. Its bare levels are that slab's, and the work is measured against it."]}, "run_times": ["structure search with the learned potential PET-MAD and D3 (140 atoms): 350 s on 16 vCPUs (AMD EPYC).", "r²SCAN+rVV10 potentials and edges of a bulk crystal in our DFT code, 2 runs (7 to 12 atoms): 5 to 7 s each on 16 vCPUs (AMD EPYC).", "HSE06 band edges of a bulk crystal in our DFT code, 2 runs (7 to 12 atoms): 12 to 13 s each on 16 vCPUs (AMD EPYC).", "r²SCAN+rVV10 relaxation of a slab in our DFT code, 7 runs (56 to 140 atoms): 96 to 810 s each on 16 vCPUs (Intel Xeon).", "r²SCAN+rVV10 single point of a slab in our DFT code, 7 runs (56 to 140 atoms): 31 to 300 s each on 16 vCPUs (Intel Xeon)."]}